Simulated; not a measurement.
{"material": "Pmmn Ag₃Sn(001) on Fddd Sc₂S₃(001)", "family": "metals on semiconductors and insulators", "design": {"substrate": "Sc2S3", "film": "Ag3Sn", "fit": 1}, "method": "One abrupt interface between two stoichiometric slabs in vacuum, at 0 K, with the film strained to the substrate. Indices are on the axes of each space group's standard setting. Each crystal was relaxed beforehand in r²SCAN+rVV10 in VASP. The learned potential PET-MAD ranked its faces and endings, and with D3 chose the arrangement, and but for magnetic metals and some other magnets set the film's thinning and inner displacements and each slab's far face, which DFT holds as they are. r²SCAN+rVV10 in our DFT code (PAW, 480 eV, dipole correction) relaxed up to 6 Å on each side of the interface, and the same atoms of each slab alone, for up to three pairs of endings. The values are those of the pair with the highest work of separation less the cost of its two cuts, which is the potential's less what the bare slabs gain in DFT. Band edges are those of the unstrained bulk crystals in HSE06, plus any spin–orbit shift from r²SCAN in VASP, lined up by the atoms' potentials in each slab's middle, and followed to the interface along any field there.", "check_against_measurements": {"summary": "The barriers were compared with published measurements on 249 pairs, whatever face was measured and with a pair's two barriers related by its measured gap, and were 0.45 eV off for electrons and 0.53 for holes (root mean square), with the largest misses on wide gaps. Their differences between two substrates under one metal beat predicting none, though for electrons only narrowly without the gaps of over 5 eV, but those between two metals on one substrate didn't: they were 0.44 eV off against 0.38, though 70% of those measured at 0.2 eV or more had the right sign. The works were compared with those of 62 pairs, mostly from liquid drops on ceramics or glass and then raised by 28% (the median by which the solid metals' calculated surface energies exceed their liquids' measured surface tensions), and were 0.76 J/m² too high on average, most of all on nitrides, SiC and diamond, and their differences were worse than predicting none (1.04 against 0.54 J/m²). The dipole is unchecked. Where two metals' barriers were calculated to differ by 0.65 eV or more, the measured difference was typically a third of that, so a ranking of metals is the calculation's, and may not hold in real contacts. The 25 electron barriers that were calculated at 0.6 eV or less, with 1.5 eV or more for holes, were 0.5 eV too low on average. About a fifth of the library was added after this comparison: most of its magnets, ordered alloys and semimetals, every crystal of over 24 atoms, and those with Pr, Nd or a noble gas. Eleven electron barriers with those metals, seven of them Cr's, were then 0.77 eV off, or 0.43 without Cr on BN, which was 2.2 eV too low. Three more were stopped unfinished.", "properties": {"electron barrier": {"bar": "missed, with an error in a change of substrate of 0.63 eV, against a bar of 0.40 and 1.31 for predicting no change", "least_change_taken_as_resolved": "0.65 eV"}, "hole barrier": {"bar": "missed, with an error in a change of substrate of 0.80 eV, against a bar of 0.40 and 1.71 for predicting no change", "least_change_taken_as_resolved": "0.8 eV"}}, "failed": {"a barrier's change between two metals on one substrate": "an error of 0.44 eV, against a bar of 0.40 and 0.38 for predicting no change", "work of separation": "an error in a change of 1.04 J/m², against a bar of 0.45 and 0.54 for predicting no change"}}, "known_limit": "Against measurements of liquid metals on crystals with a gap, this method's works of separation did worse than predicting no change. They are those of ideal, clean faces, and can be many times the measured ones, above all on diamond, SiC and nitrides. Our DFT code often warns that a k-mesh, which is shifted off Γ, lacks the crystal's symmetry. For 107 bulk crystals with that warning, the HSE06 gaps were within 0.1 eV of VASP's. Its effect on the slabs is untested.", "warnings": ["Nothing tests how far the two crystals would react in time, or whether this interface could be grown. Other faces, endings or oxygen contents can give very different values."], "caution": "Some of these results are doubtful; see the notes after them.", "substrate": {"formula": "Sc2S3", "space_group": "Fddd", "lattice_lengths_A": [7.385, 10.382, 22.053], "face": "(001)", "cells_in_the_ending": 1, "outer_planes_before_relaxing": "ScS₂, Sc₂S₂ at 1.8 Å", "on_the_relaxed_bare_face": "each element's outermost atom lies at a depth of 0.0 Å for S and 0.3 Å for Sc", "hse06_gap_eV": 1.93, "r2scan_rvv10_gap_without_spin_orbit_coupling_eV": 1.31, "spin_orbit_coupling_included": false, "bare_ionisation_energy_eV": 6.01, "bare_electron_affinity_eV": 4.08}, "film": {"formula": "Ag3Sn", "space_group": "Pmmn", "lattice_lengths_A": [4.764, 6.022, 5.165], "face": "(001)", "cells_in_the_ending": 1, "outer_planes_before_relaxing": "AgSn, Ag₂ at 0.9 Å, Ag₂ at 2.6 Å", "on_the_relaxed_bare_face": "each element's outermost atom lies at a depth of 0.0 Å for Sn and 0.3 Å for Ag", "note": "The lattice lengths are the unstrained crystal's, and the bare levels the strained film's.", "bare_work_function_eV": 4.41}, "fit": "4 cells of Ag₃Sn(001) on 3 of Sc₂S₃(001), with [1-10] along [100], in 115.0 Å² and 216 atoms; the film is strained by +4.3% and −3.9% in the plane and +0.2% along its normal", "values": {"electron_barrier_eV": 0.28, "hole_barrier_eV": 1.66, "work_of_separation_J_per_m2": 0.68, "shortest_distance_across_A": 2.53, "interface_dipole_eV": 0.05}, "standard_errors": {"electron_barrier_eV": 0.2, "hole_barrier_eV": 0.2, "interface_dipole_eV": 0.2}, "definitions": {"electron_barrier_eV": "The substrate's conduction edge less the Fermi level.", "hole_barrier_eV": "The Fermi level less the substrate's valence edge.", "work_of_separation_J_per_m2": "The energy to part the interface into two relaxed slabs, with the film still strained.", "shortest_distance_across_A": "The shortest distance between an atom of the substrate and one of the film.", "interface_dipole_eV": "How far joining raises the film's levels against the substrate's, from where a common vacuum level puts them.", "standard_errors": "Rough allowances for tied endings, a field in a slab, charge in r²SCAN's bands or a semimetal's gap on the k-mesh. They aren't statistical, and leave out the method's own error."}, "search": ["the learned potential PET-MAD, with D3's dispersion, relaxed 32 placings, and has a work of separation of 0.77 J/m² for this one", "Sc₂S₃ ends, before relaxing and in one cell of its face, in ScS₂, Sc₂S₂ at 1.8 Å", "Ag₃Sn ends, before relaxing and in one cell of its face, in AgSn, Ag₂ at 0.9 Å, Ag₂ at 2.6 Å"], "other_endings": [], "bonding": "shortest distance across 2.53 Å (Ag–S, the film's atom first); contacts within 1.17 times their covalent radii and 0.7 Å of both atoms' shortest: Ag–S 2.6 per nm² at 2.53–2.82 Å, Sn–S 1.7 per nm² at 2.61–2.62 Å, Sn–Sc 1.7 per nm² at 3.03–3.24 Å, Ag–Sc 3.5 per nm² at 3.05–3.31 Å", "structure": {"cell_A": [[-4.281, 6.018, 0.0], [-10.55, -12.036, 0.0], [0.0, 0.0, 50.4]], "symbols": "Sc S S Sc S S Sc S S Sc Sc S S Sc S S Sc S S Sc Sc S S Sc S S Sc S S Sc Sc S S Sc S S Sc S S Sc Sc S S Sc S S Sc S S Sc Sc S S Sc S S Sc S S Sc Sc S S Sc S S Sc S S Sc Sc S S Sc S S Sc S S Sc Sc S S Sc S S Sc S S Sc Sc S S Sc S S Sc S S Sc Sc S S Sc S S Sc S S Sc Sc S S Sc S S Sc S S Sc Sn Ag Ag Ag Ag Ag Ag Sn Sn Ag Ag Ag Ag Ag Ag Sn Sn Ag Ag Ag Ag Ag Ag Sn Sn Ag Ag Ag Ag Ag Ag Sn Sn Ag Ag Ag Ag Ag Ag Sn Sn Ag Ag Ag Ag Ag Ag Sn Sn Ag Ag Ag Ag Ag Ag Sn Sn Ag Ag Ag Ag Ag Ag Sn Sn Ag Ag Ag Ag Ag Ag Sn Sn Ag Ag Ag Ag Ag Ag Sn Sn Ag Ag Ag Ag Ag Ag Sn Sn Ag Ag Ag Ag Ag Ag Sn", "substrate_atoms": 120, "positions_from_the_learned_potential_A": [[-4.23, -3.0, 7.33], [-2.26, -1.59, 7.07], [-6.2, -4.43, 7.07], [-5.33, 3.01, 8.81], [-7.46, 1.5, 8.94], [-5.29, -1.5, 8.94], [-3.19, 0.0, 8.84], [-6.33, -4.45, 10.67], [-2.13, -1.57, 10.67], [-4.23, -3.01, 10.79], [-5.33, 3.01, 12.55], [-5.3, -1.57, 12.61], [-7.44, 1.57, 12.61], [-6.37, 0.0, 14.34], [-2.08, -1.55, 14.39], [-6.38, -4.47, 14.39], [-4.23, -3.01, 14.45], [-7.38, 1.48, 16.18], [-5.36, -1.48, 16.18], [-5.33, 3.01, 16.24], [-6.37, 0.0, 18.06], [-6.41, -4.49, 18.12], [-2.05, -1.53, 18.12], [-5.27, -6.02, 19.85], [-5.33, -1.46, 19.91], [-7.41, 1.46, 19.91], [-7.42, -3.01, 19.96], [-2.12, -1.44, 21.69], [-6.34, -4.58, 21.69], [-6.37, 0.0, 21.75], [-5.28, -6.02, 23.54], [-7.44, 1.42, 23.64], [-5.27, -1.46, 23.61], [-4.25, -3.02, 25.37], [-6.3, -4.56, 25.46], [-2.15, -1.51, 25.43], [-6.36, -0.07, 25.43], [-5.22, -1.52, 27.23], [-7.53, 1.44, 27.11], [-3.19, -0.07, 27.14], [-12.69, -9.02, 7.33], [-10.72, -7.61, 7.07], [-4.11, 1.59, 7.07], [-9.51, -9.03, 8.81], [-1.09, 1.5, 8.94], [-13.75, -7.52, 8.94], [-11.65, -6.02, 8.84], [-4.24, 1.57, 10.67], [-10.59, -7.59, 10.67], [-2.14, 3.01, 10.79], [-9.51, -9.03, 12.55], [-3.21, 4.45, 12.61], [-11.62, -10.47, 12.61], [-0.0, 0.0, 14.34], [-10.54, -7.57, 14.39], [-4.29, 1.55, 14.39], [-2.14, 3.01, 14.45], [-11.56, -10.55, 16.18], [-3.27, 4.54, 16.18], [-9.51, -9.03, 16.24], [-0.0, 0.0, 18.06], [-4.32, 1.53, 18.12], [-10.51, -7.54, 18.12], [-3.19, 0.0, 19.85], [-3.24, 4.56, 19.91], [-1.04, 1.46, 19.91], [-5.33, 3.01, 19.96], [-10.58, -7.46, 21.69], [-4.26, 1.44, 21.69], [-0.0, 0.0, 21.75], [-3.17, 0.0, 23.54], [-1.08, 1.44, 23.65], [-13.74, -7.5, 23.62], [-12.7, -8.99, 25.42], [-4.22, 1.44, 25.48], [-10.6, -7.5, 25.39], [-14.8, -6.06, 25.43], [-13.64, -7.45, 27.27], [-1.12, 1.45, 27.11], [-11.6, -5.98, 27.05], [-10.6, -3.0, 7.33], [-8.63, -1.59, 7.07], [-12.57, -4.43, 7.07], [-7.42, -3.01, 8.81], [-9.55, -4.51, 8.94], [-7.38, -7.52, 8.94], [-5.28, -6.02, 8.84], [-12.7, -4.45, 10.67], [-8.5, -1.57, 10.67], [-10.6, -3.01, 10.79], [-7.42, -3.01, 12.55], [-7.39, -7.59, 12.61], [-9.53, -4.45, 12.61], [-8.46, -6.02, 14.34], [-8.45, -1.55, 14.39], [-12.75, -4.47, 14.39], [-10.6, -3.01, 14.45], [-9.47, -4.54, 16.18], [-7.45, -7.5, 16.18], [-7.42, -3.01, 16.24], [-8.46, -6.02, 18.06], [-12.78, -4.49, 18.12], [-8.42, -1.53, 18.12], [-11.65, -6.02, 19.85], [-7.42, -7.48, 19.91], [-9.5, -4.56, 19.91], [-9.51, -9.03, 19.96], [-8.49, -1.44, 21.69], [-12.72, -4.58, 21.69], [-8.46, -6.02, 21.75], [-11.64, -6.02, 23.51], [-9.55, -4.56, 23.59], [-7.38, -7.45, 23.61], [-10.61, -3.02, 25.36], [-12.7, -4.53, 25.37], [-8.53, -1.48, 25.44], [-8.47, -5.98, 25.43], [-7.36, -7.5, 27.12], [-9.6, -4.5, 27.14], [-9.59, -0.07, 27.18], [-3.32, 3.77, 43.33], [-1.96, -1.5, 43.09], [-14.52, -5.67, 42.4], [-2.66, 1.16, 42.4], [-4.76, 4.13, 40.7], [-3.45, -1.11, 40.7], [-13.08, -6.01, 39.85], [-1.17, 0.76, 39.8], [-3.32, 3.77, 38.11], [-1.96, -1.5, 38.08], [-10.26, -11.65, 37.2], [-2.64, 1.13, 37.2], [-4.78, 4.14, 35.55], [-3.41, -1.12, 35.55], [-13.08, -6.01, 34.67], [-1.17, 0.76, 34.64], [-3.34, 3.77, 32.93], [-1.99, -1.51, 32.91], [-10.26, -11.66, 32.12], [-2.66, 1.12, 32.17], [-4.82, 4.17, 30.32], [-3.36, -1.15, 30.23], [-13.14, -6.08, 29.62], [-1.2, 0.83, 29.62], [-4.89, -0.75, 43.33], [-7.81, 0.0, 43.09], [-5.53, 1.86, 42.4], [-4.23, -3.35, 42.4], [-6.33, -0.39, 40.7], [-5.02, -5.63, 40.7], [-4.1, 1.51, 39.85], [-7.02, 2.26, 39.8], [-4.88, -0.75, 38.11], [-7.81, 0.01, 38.08], [-5.55, 1.89, 37.2], [-4.21, -3.38, 37.2], [-6.35, -0.37, 35.55], [-4.98, -5.63, 35.55], [-4.1, 1.51, 34.67], [-7.02, 2.26, 34.64], [-4.87, -0.78, 32.92], [-7.83, 0.01, 32.9], [-5.57, 1.89, 32.16], [-4.24, -3.37, 31.97], [-6.33, -0.35, 30.4], [-4.98, -5.6, 30.31], [-4.11, 1.51, 29.72], [-6.94, 2.23, 29.49], [-6.45, -5.26, 43.33], [-9.38, -4.51, 43.09], [-7.1, -2.66, 42.4], [-10.08, -1.85, 42.4], [-7.89, -4.9, 40.7], [-10.86, -4.12, 40.7], [-5.66, -3.01, 39.85], [-8.59, -2.25, 39.8], [-6.45, -5.26, 38.11], [-9.37, -4.51, 38.08], [-7.12, -2.62, 37.2], [-10.06, -1.87, 37.2], [-7.92, -4.88, 35.55], [-10.83, -4.13, 35.55], [-5.67, -3.0, 34.67], [-8.59, -2.25, 34.64], [-6.44, -5.26, 32.95], [-9.34, -4.51, 32.88], [-7.12, -2.62, 31.99], [-10.01, -1.89, 32.01], [-7.87, -4.84, 30.27], [-10.81, -4.19, 30.32], [-5.69, -2.98, 29.41], [-8.56, -2.22, 29.41], [-12.3, -3.75, 43.33], [-10.94, -9.03, 43.09], [-8.67, -7.17, 42.4], [-11.65, -6.36, 42.4], [-9.46, -9.41, 40.7], [-12.43, -8.64, 40.7], [-7.23, -7.52, 39.85], [-10.16, -6.77, 39.8], [-12.3, -3.75, 38.11], [-10.94, -9.02, 38.08], [-8.69, -7.14, 37.2], [-11.62, -6.39, 37.2], [-9.48, -9.4, 35.55], [-12.4, -8.64, 35.55], [-7.23, -7.51, 34.67], [-10.16, -6.76, 34.64], [-12.25, -3.75, 32.96], [-10.9, -9.01, 32.95], [-8.68, -7.12, 32.03], [-11.62, -6.39, 32.07], [-9.42, -9.46, 30.39], [-12.38, -8.67, 30.47], [-7.22, -7.53, 29.63], [-10.14, -6.88, 29.57]], "relaxed_positions_A": [[-4.23, -3.0, 7.33], [-2.26, -1.59, 7.07], [-6.2, -4.43, 7.07], [-5.33, 3.01, 8.81], [-7.46, 1.5, 8.94], [-5.29, -1.5, 8.94], [-3.19, 0.0, 8.84], [-6.33, -4.45, 10.67], [-2.13, -1.57, 10.67], [-4.23, -3.01, 10.79], [-5.33, 3.01, 12.55], [-5.3, -1.57, 12.61], [-7.44, 1.57, 12.61], [-6.37, 0.0, 14.34], [-2.08, -1.55, 14.39], [-6.38, -4.47, 14.39], [-4.23, -3.01, 14.45], [-7.38, 1.48, 16.18], [-5.36, -1.48, 16.18], [-5.33, 3.01, 16.24], [-6.37, 0.0, 18.06], [-6.41, -4.49, 18.12], [-2.05, -1.53, 18.12], [-5.27, -6.02, 19.85], [-5.33, -1.46, 19.91], [-7.41, 1.46, 19.91], [-7.42, -3.01, 19.96], [-2.12, -1.44, 21.69], [-6.34, -4.58, 21.69], [-6.37, 0.0, 21.75], [-5.27, -6.02, 23.55], [-7.44, 1.42, 23.63], [-5.27, -1.46, 23.6], [-4.24, -3.02, 25.36], [-6.29, -4.56, 25.46], [-2.14, -1.5, 25.42], [-6.36, -0.07, 25.44], [-5.23, -1.54, 27.2], [-7.51, 1.46, 27.11], [-3.2, -0.08, 27.15], [-12.69, -9.02, 7.33], [-10.72, -7.61, 7.07], [-4.11, 1.59, 7.07], [-9.51, -9.03, 8.81], [-1.09, 1.5, 8.94], [-13.75, -7.52, 8.94], [-11.65, -6.02, 8.84], [-4.24, 1.57, 10.67], [-10.59, -7.59, 10.67], [-2.14, 3.01, 10.79], [-9.51, -9.03, 12.55], [-3.21, 4.45, 12.61], [-11.62, -10.47, 12.61], [0.0, 0.0, 14.34], [-10.54, -7.57, 14.39], [-4.29, 1.55, 14.39], [-2.14, 3.01, 14.45], [-11.56, -10.55, 16.18], [-3.27, 4.54, 16.18], [-9.51, -9.03, 16.24], [0.0, 0.0, 18.06], [-4.32, 1.53, 18.12], [-10.51, -7.54, 18.12], [-3.19, 0.0, 19.85], [-3.24, 4.56, 19.91], [-1.04, 1.46, 19.91], [-5.33, 3.01, 19.96], [-10.58, -7.46, 21.69], [-4.26, 1.44, 21.69], [0.0, 0.0, 21.75], [-3.18, 0.0, 23.55], [-1.09, 1.44, 23.64], [-13.74, -7.49, 23.61], [-12.7, -9.0, 25.43], [-4.22, 1.44, 25.48], [-10.6, -7.51, 25.37], [-14.79, -6.06, 25.44], [-13.63, -7.43, 27.25], [-1.13, 1.44, 27.13], [-11.57, -5.98, 27.06], [-10.6, -3.0, 7.33], [-8.63, -1.59, 7.07], [-12.57, -4.43, 7.07], [-7.42, -3.01, 8.81], [-9.55, -4.51, 8.94], [-7.38, -7.52, 8.94], [-5.28, -6.02, 8.84], [-12.7, -4.45, 10.67], [-8.5, -1.57, 10.67], [-10.6, -3.01, 10.79], [-7.42, -3.01, 12.55], [-7.39, -7.59, 12.61], [-9.53, -4.45, 12.61], [-8.46, -6.02, 14.34], [-8.45, -1.55, 14.39], [-12.75, -4.47, 14.39], [-10.6, -3.01, 14.45], [-9.47, -4.54, 16.18], [-7.45, -7.5, 16.18], [-7.42, -3.01, 16.24], [-8.46, -6.02, 18.06], [-12.78, -4.49, 18.12], [-8.42, -1.53, 18.12], [-11.65, -6.02, 19.85], [-7.42, -7.48, 19.91], [-9.5, -4.56, 19.91], [-9.51, -9.03, 19.96], [-8.49, -1.44, 21.69], [-12.72, -4.58, 21.69], [-8.46, -6.02, 21.75], [-11.64, -6.02, 23.52], [-9.55, -4.57, 23.57], [-7.37, -7.45, 23.59], [-10.6, -3.02, 25.35], [-12.69, -4.53, 25.37], [-8.52, -1.48, 25.43], [-8.45, -5.98, 25.42], [-7.35, -7.51, 27.11], [-9.58, -4.49, 27.1], [-9.57, -0.07, 27.22], [-3.33, 3.77, 43.39], [-1.97, -1.5, 43.15], [-14.52, -5.66, 42.45], [-2.67, 1.17, 42.46], [-4.77, 4.13, 40.75], [-3.46, -1.11, 40.75], [-13.09, -6.01, 39.9], [-1.18, 0.76, 39.85], [-3.32, 3.77, 38.17], [-1.97, -1.49, 38.14], [-10.27, -11.64, 37.26], [-2.65, 1.14, 37.26], [-4.79, 4.15, 35.61], [-3.42, -1.11, 35.61], [-13.09, -6.0, 34.72], [-1.18, 0.77, 34.69], [-3.35, 3.78, 32.95], [-2.0, -1.5, 32.95], [-10.28, -11.66, 32.16], [-2.65, 1.12, 32.22], [-4.81, 4.16, 30.4], [-3.38, -1.15, 30.28], [-13.13, -6.09, 29.68], [-1.22, 0.79, 29.66], [-4.89, -0.74, 43.39], [-7.82, 0.01, 43.15], [-5.54, 1.86, 42.45], [-4.24, -3.35, 42.46], [-6.33, -0.38, 40.75], [-5.02, -5.62, 40.75], [-4.11, 1.51, 39.9], [-7.03, 2.27, 39.85], [-4.89, -0.74, 38.17], [-7.82, 0.01, 38.14], [-5.56, 1.9, 37.26], [-4.22, -3.37, 37.26], [-6.36, -0.36, 35.61], [-4.99, -5.62, 35.61], [-4.11, 1.52, 34.72], [-7.03, 2.27, 34.69], [-4.87, -0.77, 32.94], [-7.85, 0.01, 32.94], [-5.6, 1.88, 32.2], [-4.23, -3.36, 32.02], [-6.36, -0.34, 30.46], [-5.02, -5.6, 30.34], [-4.11, 1.51, 29.76], [-6.97, 2.24, 29.55], [-6.46, -5.25, 43.39], [-9.38, -4.51, 43.15], [-7.11, -2.65, 42.45], [-10.09, -1.84, 42.46], [-7.9, -4.89, 40.75], [-10.87, -4.12, 40.75], [-5.67, -3.0, 39.9], [-8.6, -2.25, 39.85], [-6.46, -5.25, 38.17], [-9.38, -4.5, 38.14], [-7.13, -2.62, 37.26], [-10.07, -1.87, 37.26], [-7.93, -4.88, 35.61], [-10.84, -4.12, 35.61], [-5.68, -2.99, 34.72], [-8.6, -2.24, 34.69], [-6.44, -5.26, 32.96], [-9.36, -4.5, 32.94], [-7.16, -2.64, 32.02], [-10.02, -1.88, 32.01], [-7.92, -4.84, 30.35], [-10.82, -4.2, 30.36], [-5.71, -2.97, 29.51], [-8.59, -2.22, 29.43], [-12.31, -3.75, 43.39], [-10.95, -9.02, 43.15], [-8.68, -7.17, 42.45], [-11.66, -6.36, 42.46], [-9.47, -9.41, 40.75], [-12.44, -8.63, 40.75], [-7.24, -7.51, 39.9], [-10.17, -6.76, 39.85], [-12.31, -3.75, 38.17], [-10.95, -9.01, 38.14], [-8.7, -7.13, 37.26], [-11.63, -6.38, 37.26], [-9.49, -9.39, 35.61], [-12.41, -8.63, 35.61], [-7.24, -7.51, 34.72], [-10.17, -6.76, 34.69], [-12.29, -3.74, 32.97], [-10.9, -9.0, 33.01], [-8.7, -7.12, 32.04], [-11.6, -6.37, 32.1], [-9.44, -9.46, 30.43], [-12.37, -8.69, 30.54], [-7.23, -7.52, 29.64], [-10.17, -6.9, 29.59]], "largest_force_eV_per_A": 0.017}, "notes_on_the_results": {"warnings": ["The Fermi level has reached r²SCAN's own conduction band, whose carriers hold it back, so the barriers are less sure. The edges are read just behind the relaxed atoms."]}, "run_times": ["structure search with the learned potential PET-MAD and D3 (216 atoms): 239 s on 16 vCPUs (AMD EPYC).", "r²SCAN+rVV10 potentials and edges of a bulk crystal in our DFT code (20 atoms): 6 s on 16 vCPUs (AMD EPYC).", "HSE06 band edges of a bulk crystal in our DFT code (20 atoms): 10 s on 60 vCPUs (AMD EPYC).", "r²SCAN+rVV10 relaxation of a slab in our DFT code, 3 runs (96 to 216 atoms): 58 to 1,203 s each on 16 vCPUs (Intel Xeon).", "r²SCAN+rVV10 single point of a slab in our DFT code (216 atoms): 499 s on 60 vCPUs (Intel Xeon).", "r²SCAN+rVV10 single point of a slab in our DFT code, 2 runs (96 to 120 atoms): 150 to 295 s each on 16 vCPUs (Intel Xeon)."]}